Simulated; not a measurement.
{"material": "amorphous Si₉₀Ti₁₀ oxide", "family": "silicate, aluminate and oxynitride glasses", "design": {"Al": 0, "Mg": 0, "Sr": 0, "La": 0, "Y": 0, "Sc": 0, "Ta": 0, "Ti": 10, "nitrogen": 0}, "nominal_atomic_percent": {"Si": 30.0, "Ti": 3.33, "O": 66.67}, "method": "One small cell of this glass, which a learned potential quenched from the melt. r²SCAN in the DFT code relaxed the atoms without spin, in a cell whose volume the potential had set, and HSE06 was run on the result. A gap lies between a cell's highest filled and lowest empty levels at Γ, so tail and defect states count. The formation energy is from the elements' crystals and O₂ and N₂ molecules, with no correction. The quench is many orders of magnitude faster than any real melt's, and the glass has no hydrogen or pores, so a deposited film may be denser or lighter. This composition may crystallise or unmix when it is really melted.", "check_against_measurements": "None of these values has been checked against measurements.", "atoms_in_the_cell": {"O": 54, "Si": 24, "Ti": 3}, "shows_crystalline_order": false, "formation_energy_ev_per_atom": -2.929, "r2scan_gap_ev": 4.196, "hse06_gap_ev": 5.528, "relaxation": {"converged": true, "steps": 5, "energy_change_ev": -0.067, "largest_force_left_ev_per_angstrom": 0.04}, "structure_from_the_learned_potential": {"cubic_cell_side_angstrom": 10.761, "positions_angstrom": {"O": [[7.631, 7.055, 0.671], [3.761, 8.363, 0.745], [2.352, 10.02, 2.114], [10.538, 0.562, 1.932], [0.424, 8.523, 8.186], [10.719, 3.168, 7.696], [7.54, 7.037, 8.972], [4.842, 2.688, 5.822], [3.659, 6.769, 9.426], [2.689, 5.994, 1.102], [8.979, 2.655, 3.164], [6.165, 1.399, 10.634], [9.152, 4.931, 9.013], [5.391, 10.363, 8.853], [2.59, 3.031, 7.215], [1.075, 5.189, 8.184], [7.222, 9.456, 10.408], [0.184, 6.973, 5.797], [0.751, 10.01, 10.607], [3.853, 3.416, 0.023], [0.813, 9.552, 5.871], [6.734, 9.193, 4.15], [7.195, 9.701, 7.063], [8.445, 7.524, 3.055], [0.547, 3.774, 10.335], [1.273, 4.556, 5.586], [3.747, 5.432, 3.415], [1.364, 7.566, 10.421], [5.427, 6.298, 5.143], [3.983, 8.06, 3.373], [7.071, 5.226, 7.192], [6.01, 6.535, 2.603], [5.189, 10.096, 2.234], [5.883, 1.006, 4.089], [9.518, 0.185, 6.855], [4.958, 2.723, 8.367], [7.801, 7.051, 5.498], [7.853, 0.721, 8.834], [8.167, 5.002, 2.285], [7.958, 0.253, 2.694], [9.564, 8.309, 10.182], [7.366, 4.45, 4.698], [4.231, 5.036, 7.182], [9.837, 4.944, 4.346], [9.24, 9.131, 4.944], [6.638, 4.493, 9.699], [1.229, 6.113, 3.44], [1.913, 1.423, 0.692], [7.181, 1.46, 6.348], [5.053, 8.193, 7.321], [1.939, 3.83, 2.21], [2.476, 7.582, 6.817], [10.142, 0.698, 4.407], [4.93, 0.016, 6.318]], "Si": [[0.419, 5.704, 4.796], [7.985, 8.016, 10.208], [10.634, 4.287, 8.943], [2.887, 7.19, 0.027], [6.653, 0.096, 9.771], [5.693, 1.316, 5.661], [4.172, 3.408, 7.125], [0.331, 8.639, 9.815], [2.379, 5.356, 2.565], [9.384, 1.054, 3.008], [10.172, 10.294, 5.516], [5.579, 9.703, 7.373], [3.807, 9.184, 2.152], [7.599, 5.413, 8.73], [1.279, 3.95, 7.071], [8.027, 8.242, 4.446], [1.183, 0.061, 1.205], [7.559, 6.504, 2.153], [8.603, 4.184, 3.636], [7.984, 0.368, 7.265], [4.792, 6.641, 3.664], [6.455, 10.518, 3.222], [6.898, 5.712, 5.65], [0.956, 8.131, 6.687]], "Ti": [[5.494, 3.055, 10.035], [3.899, 6.805, 7.615], [2.076, 3.192, 0.512]]}}, "structure_relaxed_by_dft": {"cubic_cell_side_angstrom": 10.761, "positions_angstrom": {"O": [[7.674, 7.04, 0.666], [3.746, 8.392, 0.721], [2.36, 10.039, 2.109], [10.544, 0.568, 1.949], [0.437, 8.535, 8.189], [10.725, 3.175, 7.709], [7.523, 7.038, 8.97], [4.837, 2.671, 5.843], [3.609, 6.774, 9.434], [2.686, 6.014, 1.111], [8.987, 2.656, 3.177], [6.135, 1.392, 10.621], [9.155, 4.943, 9.0], [5.384, 10.35, 8.847], [2.584, 3.036, 7.236], [1.074, 5.201, 8.182], [7.199, 9.448, 10.415], [0.179, 6.972, 5.803], [0.75, 10.027, 10.611], [3.841, 3.451, 10.758], [0.815, 9.547, 5.867], [6.738, 9.175, 4.138], [7.183, 9.67, 7.081], [8.46, 7.497, 3.065], [0.566, 3.8, 10.327], [1.265, 4.553, 5.59], [3.777, 5.416, 3.401], [1.329, 7.571, 10.445], [5.452, 6.298, 5.114], [3.996, 8.048, 3.339], [7.073, 5.218, 7.181], [6.033, 6.527, 2.582], [5.2, 10.101, 2.228], [5.874, 0.99, 4.103], [9.517, 0.146, 6.871], [4.949, 2.724, 8.373], [7.822, 7.062, 5.524], [7.849, 0.7, 8.843], [8.187, 4.985, 2.251], [7.959, 0.254, 2.718], [9.549, 8.342, 10.148], [7.398, 4.479, 4.679], [4.21, 5.036, 7.186], [9.86, 4.966, 4.303], [9.241, 9.138, 4.922], [6.634, 4.487, 9.69], [1.273, 6.128, 3.467], [1.906, 1.448, 0.697], [7.165, 1.413, 6.362], [5.039, 8.163, 7.332], [1.942, 3.851, 2.206], [2.462, 7.559, 6.821], [10.142, 0.708, 4.43], [4.916, 10.747, 6.324]], "Si": [[0.434, 5.708, 4.798], [7.973, 8.022, 10.202], [10.64, 4.301, 8.943], [2.857, 7.212, 0.042], [6.635, 0.09, 9.768], [5.678, 1.289, 5.678], [4.16, 3.414, 7.126], [0.324, 8.66, 9.815], [2.396, 5.366, 2.571], [9.387, 1.055, 3.028], [10.172, 10.288, 5.523], [5.569, 9.677, 7.374], [3.814, 9.193, 2.141], [7.592, 5.412, 8.729], [1.273, 3.962, 7.081], [8.04, 8.234, 4.442], [1.186, 0.082, 1.202], [7.588, 6.49, 2.143], [8.622, 4.195, 3.611], [7.978, 0.331, 7.276], [4.815, 6.633, 3.636], [6.454, 10.513, 3.236], [6.92, 5.724, 5.642], [0.951, 8.131, 6.69]], "Ti": [[5.472, 3.053, 10.03], [3.867, 6.806, 7.649], [2.08, 3.213, 0.508]]}}, "run_times": ["a learned potential's quench at 7 K/ps in LAMMPS, 4 melts to a run, 4 runs (399 atoms): 2,627 to 3,083 s each on 4 vCPUs (Intel Xeon).", "a learned potential's quench of 6 small cells in LAMMPS (81 atoms): 239 s on 4 vCPUs (AMD EPYC).", "r²SCAN relaxation, 6 runs (78 to 81 atoms): 16 to 62 s each on 16 vCPUs (AMD EPYC, Intel Xeon).", "r²SCAN single point, 6 runs (78 to 81 atoms): 6 to 16 s each on 16 vCPUs (AMD EPYC, Intel Xeon).", "HSE06 single point, 6 runs (78 to 81 atoms): 13 to 71 s each on 16 vCPUs (AMD EPYC, Intel Xeon)."]}